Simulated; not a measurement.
{"formula": "V11Rh", "space_group": "Immm", "property": "orbital make-up of the electronic states", "method": {"name": "r²SCAN, with Löwdin's projections of the states", "program": "our DFT code", "known_error": "In our tests on 61 crystals, our DFT code and VASP agreed within 0.05 eV on a centre and 1 point on a share nine times in ten, but another choice of orbitals often changes a share by 10 to 60% of itself, and typically moves a centre by 0.1 eV, or by 0.3 for an early metal's d and 0.7 for a metal's p."}, "notes": ["Our DFT code projects the states on free atoms' orbitals, made orthogonal by Löwdin's method, and our own script averages over energy, so counts and shares are approximate.", "A shell's centre is the mean energy of the middle 80% of its filled states, over all its element's atoms, and its marks are the means around their 10% and 90% points. Its count includes its share of the bonds, so a formally empty shell has one too.", "Energies are from the Fermi level, and states are counted down to −12 eV, or −17 for V 3d. A shell may have gaps between its marks, so its centre is a mean and needn't be a level. Weight in a distant band can pull a mark far out, and the centre too.", "Densities of states are of both spins, and are converged to about 5%, except beside narrow peaks and in dips. Those at the Fermi level are averaged over about 0.1 eV, so beside a steep edge they take in its tail.", "The rest of the states lies in shells that aren't named, such as most elements' outer s, or in no orbital, as between the atoms. Most metals' empty p shells aren't projected on, so their neighbours' counts and shares take in part of that weight."], "values": {"filled_shells": {"V 3d": {"electrons_per_atom": 4.0, "centre_eV": -1.4, "lower_mark_eV": -3.2, "upper_mark_eV": -0.3}, "Rh 4d": {"electrons_per_atom": 8.2, "centre_eV": -3.64, "lower_mark_eV": -4.3, "upper_mark_eV": -1.7}}, "states_at_the_fermi_level_per_eV_per_atom": 1.13, "mean_states_per_eV_per_atom_in_ranges_from_the_fermi_level": {"−1.5 to 0 eV": 1.62, "−0.3 to 0 eV": 1.4, "0 to 0.3 eV": 1.01, "0 to 1.5 eV": 0.83}, "shares_at_the_fermi_level_percent": {"V 3d": 85, "Rh 4d": 2, "the rest": 13}, "states_at_the_fermi_level_per_eV_per_atom_of_its_element": {"V 3d": 1.05, "Rh 4d": 0.24}}, "structure": {"cell": {"a": 4.242, "b": 5.972, "c": 12.506}, "sites": [["V", "2a", 0, 0, 0], ["V", "4h", 0, 0.2549, 0.5], ["V", "4i", 0, 0, 0.3312], ["V", "4j", 0.5, 0, 0.1648], ["V", "8l", 0, 0.2472, 0.1685], ["Rh", "2d", 0.5, 0, 0.5]], "relaxed_in": "r²SCAN", "starting_structure": "a guess, made by putting other elements into another crystal's structure, and relaxing or resizing it with learned potentials"}, "ground_state": {"method": "r²SCAN", "program": "our DFT code", "energy_above_hull_meV_per_atom": 0, "magnetic_order": "none"}, "notes_on_the_results": {"notes": ["Within 1.5 eV of the Fermi level the density of states, per eV and atom and averaged over about 0.1 eV, is highest (1.95) at −0.80 eV. It stays above half of that from −1.58 to +0.18 eV, which reaches beyond those 1.5 eV. Within 1.5 eV of the Fermi level it is lowest (0.52) at +0.60 eV."]}, "run_times": {"this_property": ["Our DFT code, r²SCAN single point with density of states (12 atoms, 9×9×9 k-mesh, 16×16×16 k-mesh for the density of states): 51 s on 16 vCPUs (AMD EPYC)."]}}